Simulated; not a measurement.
{"reaction": "Ti(CH3)3Cl + Al(CH3)3 → Ti(CH3)4 + Al(CH3)2Cl", "what": "Exchange of ligands in the gas: Cl on Ti changes places with CH3 on the Al of Al(CH3)3.", "about": "One reaction of two uncharged molecules in the gas. The first is a precursor for atomic layer or chemical vapour deposition, a fragment of one or the product of its earlier exchanges, and the other a co-reactant, etchant, by-product or radical that it may meet. Such reactions run where doses overlap, and are only analogues of those on a surface. The reaction was listed by rule, so the same pair may react faster in another way, and its molecules may never have been made. Each is taken as a monomer, though some, such as BH3 and many of Al's, dimerise. Formulas show which atoms are joined, and no multiple bonds.", "method": {"program": "PySCF 2.15.1, in Gaussian basis sets with density fitting. Elements beyond Kr have scalar-relativistic core potentials, and lighter ones no relativity.", "search": "The learned potential OrbMol-v2 searched each molecule's shapes, conformers and spins. It sought the path from random guesses with the bonds half made, and by drawing the free molecules together, and followed each saddle down on both sides. Isomers of one complex are taken to interconvert freely.", "structures": "The lowest few forms of each molecule and the lowest path's saddles were relaxed in ωB97X-D3(BJ), in def2-TZVP with def2-SVP on C and H. So were that path's intermediates, and the reactants' complex and the deepest one where the potential binds them by over 34 kJ/mol, in one whole spin. That functional also gave the harmonic vibrations (by finite differences), the dipoles, the Mayer bond orders and the Hirshfeld charges, whose free atoms are spherical, spin-restricted Hartree–Fock ones.", "energies": "Single points on those structures in def2-TZVPD, with no counterpoise correction. ωB97M-V is the main method, and each molecule has the spin that is lowest in it. Open shells are unrestricted, and so is a singlet saddle, pair's complex or molecule with a partly filled d shell, where ωB97X-D3(BJ) finds that lower. Those states were tested for stability only in that functional, from which the others start. The d⁰ molecules of Cr, Ru and Os were tested too, unless a doubt says otherwise, but are taken as open shells only where all four functionals prefer that by 8 kJ/mol or more, since exact exchange favours it. Other singlet molecules are restricted and untested. r²SCAN has no exact exchange, and usually puts barriers too low. Spin–orbit coupling is left out, but for the levels of free O, OH and halogen atoms, which are from separate first-order PBE0 runs in our DFT code.", "CCSD(T)": "On restricted Hartree–Fock orbitals with a frozen core, in def2-TZVPP, plus MP2's change on going to def2-QZVPP. It isn't extrapolated to a complete basis. Transition metals' outer s and p shells, and the d shells of Ga to Br and In to I, are correlated in these valence bases with no counterpoise correction, which overbinds their saddles and complexes (by up to 26 kJ/mol, or 39%, in a few tests in MP2).", "thermal_terms": "Ideal gases at 1 bar, of rigid rotors with unscaled harmonic vibrations, each in one conformer. The entropy of modes under about 100 cm⁻¹ is damped by Grimme's formula. All the methods share these terms."}, "known_errors": ["Against measurements on small molecules, ωB97M-V missed three of our five marks. Its reaction enthalpies are off by 7 kJ/mol on average (8%) in 27 cases with no transition metal, which passed, and by 20 (24%) in 14 with one, which missed. Its 16 rates of abstraction are off threefold on average, which passed. Its 12 other rates are off twentyfold, and their changes between like cases by 106%, which missed. The worst are its only two of transition metals: Ti(NMe2)4 with NH3 is ten million times too slow, for no known reason, and Fe(CO)4 with H2, which changes spin, 20,000 times too fast. Its 20 activation energies are off by 7 kJ/mol (42%), which missed. In that order CCSD(T), which lacks that Ti case, is off by 6%, 16%, elevenfold, eightfold and 21%. Four more cases have no calculated rate. Nearly all the rates are of silanes and germanes, and none is of Mo, W, Ru, Rh or Ir, nor of an exchange between centres, a silylation, an addition to an oxo or a transfer of O.", "In 47 random cases with a rate, most of them small, a separate search from other random starts gave one over ten times higher in 1 (2%), by 300,000 times, and over ten times lower in 2.", "DFT refines only the potential's lowest saddle for a stage, unless that fails. "], "molecules": {"Ti(CH3)3Cl": {"spin": "singlet", "reacting_bonds": ["Ti–Cl 2.21 Å, order 1.05"], "dipole_D": 2.11, "symmetry_number": 3}, "Al(CH3)3": {"spin": "singlet", "reacting_bonds": ["Al–C 1.96 Å, order 1.05"], "dipole_D": 0.01, "symmetry_number": 6}, "Ti(CH3)4": {"spin": "singlet", "reacting_bonds": ["Ti–C 2.06 Å, order 1.09"], "dipole_D": 0.0, "symmetry_number": 12}, "Al(CH3)2Cl": {"spin": "singlet", "reacting_bonds": ["Al–Cl 2.11 Å, order 1.14"], "charges_e": ["Al +0.58"], "dipole_D": 2.18, "symmetry_number": 2}}, "reaction_enthalpy_at_298_K_kJ_mol": {"ωB97M-V": 29.8, "PW6B95-D3(BJ)": 32.3, "PBE0-D3(BJ)": 31.9, "r²SCAN-D4": 32.2, "CCSD(T)": 33.8, "range": "4.0 kJ/mol, 12% of their mean size", "signs": "agree"}, "of_which_zero_point_kJ_mol": -2.8, "reaction_entropy_at_298_K_J_mol_K": -3.2, "ωB97M-V_reaction_free_energy_at_1_bar_kJ_mol": {"100 °C": 30.9, "200 °C": 31.1, "300 °C": 31.2, "400 °C": 31.3}, "paths": [{"whole_spin": "singlet", "tries": 64, "path": "The lowest found, which DFT didn't confirm whole, so it has no rate. A lower one may exist.", "stages": [{"no_saddle_in_DFT": "The potential has one between the reactants' complex and the products' complex. DFT converged one from it, but its descents didn't reach those minima.", "electronic_energy_of_the_potentials_saddle_over_the_free_reactants_kJ_mol": {"ωB97M-V": -44.3, "PW6B95-D3(BJ)": -51.1, "PBE0-D3(BJ)": -43.7, "r²SCAN-D4": -38.3, "range": "12.8 kJ/mol, 29% of their mean size", "signs": "agree"}}], "lowest_complexes_found": [{"what": "a partly reacted form", "enthalpy_over_the_free_reactants_at_298_K_kJ_mol": {"ωB97M-V": -33.8, "PW6B95-D3(BJ)": -38.5, "PBE0-D3(BJ)": -35.1, "r²SCAN-D4": -30.7, "range": "7.8 kJ/mol, 23% of their mean size", "signs": "agree"}, "entropy_at_298_K_J_mol_K": -191.8, "parting": ["Ti–Cl 2.42 Å, order 0.63", "Al–C 2.05 Å, order 0.71"], "forming": ["Ti–C 2.41 Å, order 0.45", "Al–Cl 2.30 Å, order 0.55"], "charge_on_the_first_reactants_atoms_e": 0.05}]}], "run_times": ["search over shapes, conformers and spins, with the learned potential OrbMol-v2, 4 runs (10 to 17 atoms): 26 to 33 s each on 4 vCPUs (AMD EPYC).", "ωB97X-D3(BJ) relaxations and vibrations, and single points in four functionals, in PySCF, 2 runs (14 to 17 atoms): 299 to 486 s each on 8 vCPUs (AMD EPYC).", "ωB97X-D3(BJ) relaxations and vibrations, and single points in four functionals, in PySCF, 2 runs (10 to 13 atoms): 141 to 320 s each on 4 vCPUs (AMD EPYC).", "search for a reaction's path, with the learned potential OrbMol-v2 (27 atoms): 847 s on 16 vCPUs (AMD EPYC).", "ωB97X-D3(BJ) saddle search and vibrations, and single points in four functionals, in PySCF (27 atoms): 5,525 s on 8 vCPUs (AMD EPYC).", "ωB97X-D3(BJ) relaxation of a complex, its vibrations, and single points in four functionals, in PySCF (27 atoms): 3,536 s on 8 vCPUs (AMD EPYC).", "CCSD(T) in a triple-zeta basis, and MP2 in that and a quadruple-zeta one, in PySCF, 2 runs (14 to 17 atoms): 1,855 to 2,875 s each on 16 vCPUs (AMD EPYC).", "CCSD(T) in a triple-zeta basis, and MP2 in that and a quadruple-zeta one, in PySCF, 2 runs (10 to 13 atoms): 167 to 398 s each on 8 vCPUs (AMD EPYC)."]}